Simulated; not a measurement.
{"formula": "ZrAs8O18", "space_group": "C2/c", "property": "orbital make-up of the electronic states", "method": {"name": "r²SCAN, with Löwdin's projections of the states", "program": "our DFT code", "known_error": "In our tests on 61 crystals, our DFT code and VASP agreed within 0.05 eV on a centre and 1 point on a share nine times in ten, but another choice of orbitals often changes a share by 10 to 60% of itself, and typically moves a centre by 0.1 eV, or by 0.3 for an early metal's d and 0.7 for a metal's p."}, "notes": ["Our DFT code projects the states on free atoms' orbitals, made orthogonal by Löwdin's method, and our own script averages over energy, so counts and shares are approximate.", "A shell's centre is the mean energy of the middle 80% of its filled states, over all its element's atoms, and its marks are the means around their 10% and 90% points. Its count includes its share of the bonds, so a formally empty shell has one too.", "What a shell has below the lowest energy that is counted, as in the 2s bands of N, O and F, is left out, so its count can be short.", "Energies are from the valence-band top, and states are counted down to −12 eV, or −17 for As 4s. A shell may have gaps between its marks, so its centre is a mean and needn't be a level. Weight in a distant band can pull a mark far out, and the centre too.", "The shares of the highest filled and the lowest empty state are means over any states that are degenerate with them. Those within 0.3 eV can differ, since a flatter band nearby can outweigh that state.", "The rest of the states lies in shells that aren't named, such as most elements' outer s, or in no orbital, as between the atoms. Most metals' empty p shells aren't projected on, so their neighbours' counts and shares take in part of that weight.", "The remaining notes are on the crystal's structure and ground state.", "The gap in r²SCAN is typically 20 to 30% too narrow, by our tests."], "structure": {"cell": {"a": 17.945, "b": 4.902, "c": 17.152, "beta": 98.39}, "sites": [["Zr", "4e", 0, 0.208, 0.25], ["As", "8f", 0.0029, 0.284, 0.6002], ["As", "8f", 0.1249, 0.302, 0.4823], ["As", "8f", 0.143, 0.293, 0.7743], ["As", "8f", 0.1948, 0.3333, 0.1363], ["O", "8f", 0.0355, 0.026, 0.8565], ["O", "8f", 0.046, 0.4605, 0.1535], ["O", "8f", 0.067, 0.1385, 0.547], ["O", "8f", 0.0687, 0.3882, 0.9721], ["O", "8f", 0.0901, 0.4649, 0.3074], ["O", "8f", 0.0991, 0.0278, 0.7277], ["O", "8f", 0.1953, 0.434, 0.5562], ["O", "8f", 0.2027, 0.1949, 0.8573], ["O", "8f", 0.2062, 0.4132, 0.7156]], "relaxed_in": "r²SCAN", "starting_structure": "a guess, made by putting other elements into another crystal's structure, and relaxing or resizing it with learned potentials"}, "values": {"filled_shells": {"Zr 4d": {"electrons_per_atom": 1.7, "centre_eV": -3.99, "lower_mark_eV": -6.9, "upper_mark_eV": -1.7}, "As 4s": {"electrons_per_atom": 1.0, "centre_eV": -7.48, "lower_mark_eV": -11.4, "upper_mark_eV": -0.7}, "As 4p": {"electrons_per_atom": 1.4, "centre_eV": -4.54, "lower_mark_eV": -7.4, "upper_mark_eV": -1.0}, "O 2p": {"electrons_per_atom": 4.9, "centre_eV": -3.02, "lower_mark_eV": -7.2, "upper_mark_eV": -0.9}}, "shares_within_0.3_eV_of_the_valence_band_top_percent": {"O 2p": 63, "As 4p": 18, "As 4s": 18, "the rest": 2}, "shares_within_0.3_eV_of_the_conduction_band_bottom_percent": {"Zr 4d": 45, "As 4s": 19, "O 2p": 15, "As 4p": 11, "the rest": 11}, "shares_of_the_highest_filled_state_percent": {"O 2p": 65, "As 4s": 17, "As 4p": 16, "the rest": 2}, "shares_of_the_lowest_empty_state_percent": {"Zr 4d": 33, "As 4s": 25, "O 2p": 15, "As 4p": 13, "the rest": 14}}, "ground_state": {"method": "r²SCAN", "program": "our DFT code", "energy_above_hull_meV_per_atom": 0, "magnetic_order": "none"}, "run_times": {"this_property": ["Our DFT code, r²SCAN single point with density of states (54 atoms, 108 k-points, 576-point k-mesh for the density of states): 19 min on 16 vCPUs (Intel Xeon)."]}}